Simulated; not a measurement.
{"series": "Wet etching by OH⁻, with 3 further water molecules: Ge–GeH₃, with OH or GeH₃ on the centre", "what_changes": "the number of GeH₃ groups on the centre", "about": "These values are gathered from the members' own records, and the series may have further members that aren't given here. A pair of members is compared in the methods that have both. The methods disagree on it if two put it in opposite orders, each by more than any stated margin, and it's otherwise too close to tell if one is within that margin. Signs are counted likewise. A percentage is null where the mean size is within the margin. Agreement between methods doesn't show that they're right.", "quantities": [{"quantity": "the free-energy barrier at 25 °C, in kJ/mol, as the largest rise from the separate reactants, their complex or an intermediate", "methods_and_checks": ["Each cluster is a free molecule, whose name gives the bond that breaks after a dash, or as atoms 1 and 2 of its SMILES, and one step's rate isn't a film's etch rate. The functionals' values are def2-TZVPD single points by PySCF 2.15.1, in SMD water unless another continuum is named, on B3LYP-D4's structures, which a learned potential proposed, and with B3LYP-D4's vibrations. Any CCSD(T) is Psi4 1.11's DLPNO, with MP2's correction to the basis limit and ωB97M-V's solvation. The separate reactants are the cluster alone, and the etchant with its waters, each at 1 mol/L but for water, which is pure. Every method's barrier is along the path whose top is the lowest found by ωB97M-V, though it may start from a minimum beside that path, and every method's highest free energy is on that same path, which needn't be the lowest by the other methods. These calculations missed their check against measurements. ωB97M-V's barriers are 13 kJ/mol (17%) off on average for molecules in water, and order 49 of 53 clearly different pairs rightly, but its differences are about as far off as the measured ones are large. Against films' etch rates it's 27 kJ/mol (30%) off for Si, Ge and their compounds, and 44 (54%) too low for metals' oxides. It orders only 24 of 35 clear pairs of films rightly, and wrongly makes nitride faster than silica in dilute HF, and Ge slower than Si in H₂O₂.", "Water's own path also runs in such a bath, so a barrier above water's doesn't mean that this etchant slows the step."], "members": [{"member": "Ge(OH)₃–GeH₃", "note": "Associative.", "ωB97M-V": 77.4, "PBE0-D3(BJ)": 74.0, "r²SCAN-D4": 61.3, "LC-ωPBE-D3(BJ)": 88.3, "ωB97M-V in C-PCM": 59.7}, {"member": "Ge(GeH₃)(OH)₂–GeH₃", "note": "Associative.", "ωB97M-V": 74.5, "PBE0-D3(BJ)": 72.3, "r²SCAN-D4": 56.6, "LC-ωPBE-D3(BJ)": 87.2, "ωB97M-V in C-PCM": 60.4}, {"member": "Ge(GeH₃)₂(OH)–GeH₃", "note": "Associative.", "ωB97M-V": 84.7, "PBE0-D3(BJ)": 83.1, "r²SCAN-D4": 69.0, "LC-ωPBE-D3(BJ)": 94.0, "ωB97M-V in C-PCM": 75.9}, {"member": "Ge(GeH₃)₃–GeH₃", "note": "Direct.", "ωB97M-V": 121.6, "PBE0-D3(BJ)": 118.8, "r²SCAN-D4": 105.0, "LC-ωPBE-D3(BJ)": 132.0, "ωB97M-V in C-PCM": 115.1}], "agreement": {"margin": 4.0, "all methods": {"on_each_member's_sign": {"agree": 4, "disagree": 0}, "on_each_pair's_order": {"agree": 5, "disagree": 0, "too_close_to_tell": 1}}, "PBE0-D3(BJ) against ωB97M-V": {"on_each_member's_sign": {"agree": 4, "disagree": 0}, "on_each_pair's_order": {"agree": 5, "disagree": 0, "too_close_to_tell": 1}, "mean_difference": -2.5, "mean_absolute_difference_as_percent_of_the_mean_size": 2.8, "mean_absolute_difference_in_changes_between_members_as_percent_of_their_mean_size": 4.0}, "r²SCAN-D4 against ωB97M-V": {"on_each_member's_sign": {"agree": 4, "disagree": 0}, "on_each_pair's_order": {"agree": 5, "disagree": 0, "too_close_to_tell": 1}, "mean_difference": -16.6, "mean_absolute_difference_as_percent_of_the_mean_size": 18.5, "mean_absolute_difference_in_changes_between_members_as_percent_of_their_mean_size": 4.8}, "LC-ωPBE-D3(BJ) against ωB97M-V": {"on_each_member's_sign": {"agree": 4, "disagree": 0}, "on_each_pair's_order": {"agree": 5, "disagree": 0, "too_close_to_tell": 1}, "mean_difference": 10.8, "mean_absolute_difference_as_percent_of_the_mean_size": 12.1, "mean_absolute_difference_in_changes_between_members_as_percent_of_their_mean_size": 7.2}, "ωB97M-V in C-PCM against ωB97M-V": {"on_each_member's_sign": {"agree": 4, "disagree": 0}, "on_each_pair's_order": {"agree": 5, "disagree": 0, "too_close_to_tell": 1}, "mean_difference": -11.8, "mean_absolute_difference_as_percent_of_the_mean_size": 13.1, "mean_absolute_difference_in_changes_between_members_as_percent_of_their_mean_size": 26.2}}}, {"quantity": "the path's highest free energy above the separate reactants at 25 °C, in kJ/mol", "methods_and_checks": ["Each cluster is a free molecule, whose name gives the bond that breaks after a dash, or as atoms 1 and 2 of its SMILES, and one step's rate isn't a film's etch rate. The functionals' values are def2-TZVPD single points by PySCF 2.15.1, in SMD water unless another continuum is named, on B3LYP-D4's structures, which a learned potential proposed, and with B3LYP-D4's vibrations. Any CCSD(T) is Psi4 1.11's DLPNO, with MP2's correction to the basis limit and ωB97M-V's solvation. The separate reactants are the cluster alone, and the etchant with its waters, each at 1 mol/L but for water, which is pure. Every method's barrier is along the path whose top is the lowest found by ωB97M-V, though it may start from a minimum beside that path, and every method's highest free energy is on that same path, which needn't be the lowest by the other methods. These calculations missed their check against measurements. ωB97M-V's barriers are 13 kJ/mol (17%) off on average for molecules in water, and order 49 of 53 clearly different pairs rightly, but its differences are about as far off as the measured ones are large. Against films' etch rates it's 27 kJ/mol (30%) off for Si, Ge and their compounds, and 44 (54%) too low for metals' oxides. It orders only 24 of 35 clear pairs of films rightly, and wrongly makes nitride faster than silica in dilute HF, and Ge slower than Si in H₂O₂.", "Water's own path also runs in such a bath, so a barrier above water's doesn't mean that this etchant slows the step."], "members": [{"member": "Ge(OH)₃–GeH₃", "ωB97M-V": 77.4, "PBE0-D3(BJ)": 74.0, "r²SCAN-D4": 61.3, "LC-ωPBE-D3(BJ)": 88.3, "ωB97M-V in C-PCM": 59.7}, {"member": "Ge(GeH₃)(OH)₂–GeH₃", "ωB97M-V": 74.5, "PBE0-D3(BJ)": 72.3, "r²SCAN-D4": 56.6, "LC-ωPBE-D3(BJ)": 87.2, "ωB97M-V in C-PCM": 60.4}, {"member": "Ge(GeH₃)₂(OH)–GeH₃", "ωB97M-V": 84.7, "PBE0-D3(BJ)": 83.1, "r²SCAN-D4": 69.0, "LC-ωPBE-D3(BJ)": 94.0, "ωB97M-V in C-PCM": 75.9}, {"member": "Ge(GeH₃)₃–GeH₃", "ωB97M-V": 121.6, "PBE0-D3(BJ)": 118.8, "r²SCAN-D4": 105.0, "LC-ωPBE-D3(BJ)": 132.0, "ωB97M-V in C-PCM": 115.1}], "agreement": {"margin": 4.0, "all methods": {"on_each_member's_sign": {"agree": 4, "disagree": 0}, "on_each_pair's_order": {"agree": 5, "disagree": 0, "too_close_to_tell": 1}}, "PBE0-D3(BJ) against ωB97M-V": {"on_each_member's_sign": {"agree": 4, "disagree": 0}, "on_each_pair's_order": {"agree": 5, "disagree": 0, "too_close_to_tell": 1}, "mean_difference": -2.5, "mean_absolute_difference_as_percent_of_the_mean_size": 2.8, "mean_absolute_difference_in_changes_between_members_as_percent_of_their_mean_size": 4.0}, "r²SCAN-D4 against ωB97M-V": {"on_each_member's_sign": {"agree": 4, "disagree": 0}, "on_each_pair's_order": {"agree": 5, "disagree": 0, "too_close_to_tell": 1}, "mean_difference": -16.6, "mean_absolute_difference_as_percent_of_the_mean_size": 18.5, "mean_absolute_difference_in_changes_between_members_as_percent_of_their_mean_size": 4.8}, "LC-ωPBE-D3(BJ) against ωB97M-V": {"on_each_member's_sign": {"agree": 4, "disagree": 0}, "on_each_pair's_order": {"agree": 5, "disagree": 0, "too_close_to_tell": 1}, "mean_difference": 10.8, "mean_absolute_difference_as_percent_of_the_mean_size": 12.1, "mean_absolute_difference_in_changes_between_members_as_percent_of_their_mean_size": 7.2}, "ωB97M-V in C-PCM against ωB97M-V": {"on_each_member's_sign": {"agree": 4, "disagree": 0}, "on_each_pair's_order": {"agree": 5, "disagree": 0, "too_close_to_tell": 1}, "mean_difference": -11.8, "mean_absolute_difference_as_percent_of_the_mean_size": 13.1, "mean_absolute_difference_in_changes_between_members_as_percent_of_their_mean_size": 26.2}}}]}